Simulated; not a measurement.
{"formula": "ZnSb2F12", "space_group": "P-1", "property": "Raman spectrum", "method": {"name": "harmonic modes at Γ, from force constants by displacements in r²SCAN+rVV10, and Born charges and Raman tensors by perturbation theory in r²SCAN, with Placzek's formula for a powder's areas at 532 nm and 300 K, off resonance", "program": "The DFT code, with our own scripts for the modes, their symmetries and their areas", "known_error": "In our tests on 40 insulators, half of 110 measured Raman lines were met within 1.4%, and nine in ten within 7%; the line of largest area was the one that is measured strongest in 8 of 10 crystals (whose spectra we took from memory), and no efficiency was set against a measured one."}, "notes": ["Strongest means of largest area. Widths aren't calculated, and a narrow line may stand taller.", "Only a few kinds of bond are examined in naming a mode's motion, so it may also stretch others.", "The values leave out spin–orbit coupling.", "The remaining notes are on the crystal's structure and ground state.", "The gap of a halide in r²SCAN+rVV10 is typically 25 to 35% too narrow, by our tests."], "structure": {"cell": {"a": 4.925, "b": 5.368, "c": 8.499, "alpha": 74.48, "beta": 89.79, "gamma": 62.98}, "sites": [["Zn", "1a", 0, 0, 0], ["Sb", "2i", 0.2621, 0.5117, 0.7331], ["F", "2i", -0.0002, 0.7324, 0.8714], ["F", "2i", 0.036, 0.2588, 0.4489], ["F", "2i", 0.068, 0.2632, 0.8011], ["F", "2i", 0.4539, 0.7454, 0.7134], ["F", "2i", 0.4595, 0.7435, 0.061], ["F", "2i", 0.4606, 0.7447, 0.3698]], "relaxed_in": "r²SCAN+rVV10", "starting_structure": "a guess, made by putting other elements into another crystal's structure, and relaxing or resizing it with learned potentials"}, "values": {"lines_allowed_by_symmetry": 21, "strongest_line_cm-1": 628, "strongest_line_percent_of_area": 40, "strongest_line_efficiency_1e-9_per_cm_per_sr": 70, "total_efficiency_1e-9_per_cm_per_sr": 180, "lines": [{"frequency_cm-1": 78, "symmetry": "Ag", "area_percent_of_strongest": 2, "kinetic_energy_and_motion": "F 53%, Sb 47%"}, {"frequency_cm-1": 83, "symmetry": "Ag", "area_percent_of_strongest": 1, "kinetic_energy_and_motion": "Sb 51%, F 49%"}, {"frequency_cm-1": 97, "symmetry": "Ag", "area_percent_of_strongest": 11, "kinetic_energy_and_motion": "Sb 51%, F 49%"}, {"frequency_cm-1": 126, "symmetry": "Ag", "area_percent_of_strongest": "<1", "kinetic_energy_and_motion": "F 93%"}, {"frequency_cm-1": 133, "symmetry": "Ag", "area_percent_of_strongest": "<1", "kinetic_energy_and_motion": "F 98%"}, {"frequency_cm-1": 167, "symmetry": "Ag", "area_percent_of_strongest": 5, "kinetic_energy_and_motion": "F 94%"}, {"frequency_cm-1": 189, "symmetry": "Ag", "area_percent_of_strongest": 1, "kinetic_energy_and_motion": "F 97%"}, {"frequency_cm-1": 206, "symmetry": "Ag", "area_percent_of_strongest": 4, "kinetic_energy_and_motion": "F 98%"}, {"frequency_cm-1": 216, "symmetry": "Ag", "area_percent_of_strongest": 7, "kinetic_energy_and_motion": "F 91%"}, {"frequency_cm-1": 260, "symmetry": "Ag", "area_percent_of_strongest": 5, "kinetic_energy_and_motion": "F 78%, Sb 22%"}, {"frequency_cm-1": 281, "symmetry": "Ag", "area_percent_of_strongest": 13, "kinetic_energy_and_motion": "F 90%"}, {"frequency_cm-1": 284, "symmetry": "Ag", "area_percent_of_strongest": 9, "kinetic_energy_and_motion": "F 87%"}, {"frequency_cm-1": 300, "symmetry": "Ag", "area_percent_of_strongest": 12, "kinetic_energy_and_motion": "F 99%"}, {"frequency_cm-1": 314, "symmetry": "Ag", "area_percent_of_strongest": 11, "kinetic_energy_and_motion": "F 95%"}, {"frequency_cm-1": 333, "symmetry": "Ag", "area_percent_of_strongest": 5, "kinetic_energy_and_motion": "F 89%"}, {"frequency_cm-1": 480, "symmetry": "Ag", "area_percent_of_strongest": 3, "kinetic_energy_and_motion": "F 97%; stretches Sb–F"}, {"frequency_cm-1": 490, "symmetry": "Ag", "area_percent_of_strongest": 4, "kinetic_energy_and_motion": "F 97%; stretches Sb–F"}, {"frequency_cm-1": 628, "symmetry": "Ag", "area_percent_of_strongest": 100, "kinetic_energy_and_motion": "F 96%; stretches Sb–F"}, {"frequency_cm-1": 676, "symmetry": "Ag", "area_percent_of_strongest": 12, "kinetic_energy_and_motion": "F 85%; stretches Sb–F"}, {"frequency_cm-1": 681, "symmetry": "Ag", "area_percent_of_strongest": 16, "kinetic_energy_and_motion": "F 84%, Sb 16%; stretches Sb–F"}, {"frequency_cm-1": 707, "symmetry": "Ag", "area_percent_of_strongest": 31, "kinetic_energy_and_motion": "F 82%, Sb 18%; stretches Sb–F"}], "optical_modes_by_where_symmetry_allows_them": {"Raman": "21Ag", "infrared": "21Au"}, "mean_electronic_permittivity": 2.23}, "ground_state": {"method": "r²SCAN+rVV10", "program": "dft", "energy_above_hull_meV_per_atom": 0, "magnetic_order": "none"}, "notes_on_the_results": {"notes": ["In the vibration at 628 cm⁻¹, with the largest move of an atom taken as 0.1 Å, the first-order changes of length include +0.01 to +0.11 Å for Sb–F (1.85 to 1.96 Å long, and changing most at 1.94) and −0.09 to −0.07 Å for Zn–F (2.02 to 2.03 Å long).", "For the three strongest lines, the sites with at least 15% of the kinetic energy are: F3 (35%), F1 (28%) and F5 (24%) in the Ag line at 628 cm⁻¹; F2 (66%) and Sb (18%) in the Ag line at 707 cm⁻¹; F6 (56%), F4 (16%) and Sb (16%) in the Ag line at 681 cm⁻¹. An element's sites are numbered in the structure's order.", "A separate calculation of its harmonic spectrum, by frozen waves, found no imaginary mode at its own wavevectors."]}, "run_times": {"this_property": ["r²SCAN+rVV10 finite-difference Γ-point phonons with their ground state (15 atoms, 60 k-points): 63 s on 16 vCPUs (AMD EPYC).", "r²SCAN DFPT permittivity and Born charges with their ground state (15 atoms, 60 k-points, further k-points of its own for the field's response): 17 s on 16 vCPUs (AMD EPYC).", "r²SCAN DFPT Raman tensors and χ⁽²⁾ with their ground state (15 atoms, 24 k-points, 48-point k-mesh for the density and further k-points of its own for the field's response): 84 s on 16 vCPUs (Intel Xeon).", "Together these used 44 vCPU-minutes."]}}